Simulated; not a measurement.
{"series": "Y in place of Ta at the dislocations of Ta", "what_changes": "the dislocation", "about": "These values are gathered from the members' own records, and the series may have further members that aren't given here. A pair of members is compared in the methods that have both. The methods disagree on it if two put it in opposite orders, each by more than any stated margin, and it's otherwise too close to tell if one is within that margin. Signs are counted likewise. A percentage is null where the mean size is within the margin. Agreement between methods doesn't show that they're right.", "quantities": [{"quantity": "the binding energy at the best place found, in eV (positive for attraction)", "methods_and_checks": ["Plane-wave PAW DFT, on periodic arrays of dislocations 1 to 4 nm apart. PBEsol relaxed the structures, or RPBE those of Fe, Co and Ni, and the other methods are single points. This kind of calculation narrowly missed its check against measurements. r²SCAN gave 9 of 13 bindings within a factor of 1.5 (median error 18%), while H in Al, N in Fe, O in Ta and Ag in Al were 36 to 70% too weak. Differences between like cases had 13 of 16 signs right, but a median error of 53%, where 50% was allowed. That covers only the hosts Al, Fe, Ni, Cu, Ag, Ta and W."], "members": [{"member": "1/2⟨111⟩ 71° mixed dislocation", "PBEsol": 1.09, "r²SCAN": 1.13, "RPBE": 1.07}, {"member": "1/2⟨111⟩ edge dislocation", "PBEsol": 1.23, "r²SCAN": 1.24, "RPBE": 1.19}, {"member": "1/2⟨111⟩ screw dislocation", "PBEsol": 0.42, "r²SCAN": 0.39, "RPBE": 0.36}, {"member": "⟨100⟩ edge dislocation", "PBEsol": 2.29, "r²SCAN": 2.41, "RPBE": 2.25}], "agreement": {"margin": 0.03, "all methods": {"on_each_member's_sign": {"agree": 4, "disagree": 0}, "on_each_pair's_order": {"agree": 6, "disagree": 0}}, "r²SCAN against PBEsol": {"on_each_member's_sign": {"agree": 4, "disagree": 0}, "on_each_pair's_order": {"agree": 6, "disagree": 0}, "mean_difference": 0.035, "mean_absolute_difference_as_percent_of_the_mean_size": 4.0, "mean_absolute_difference_in_changes_between_members_as_percent_of_their_mean_size": 8.3}, "RPBE against PBEsol": {"on_each_member's_sign": {"agree": 4, "disagree": 0}, "on_each_pair's_order": {"agree": 6, "disagree": 0}, "mean_difference": -0.04, "mean_absolute_difference_as_percent_of_the_mean_size": 3.2, "mean_absolute_difference_in_changes_between_members_as_percent_of_their_mean_size": 2.1}}}]}